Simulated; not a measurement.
{"subject": "Segregation of B to the Σ5 (210)[001] symmetric tilt boundary of Ir (fcc)", "series": ["Guests at the Σ5 (210)[001] symmetric tilt boundary of Ir (fcc), in which the guest changes", "B at the grain boundaries of Ir (fcc), in which the boundary changes", "B at the Σ5 (210)[001] symmetric tilt boundary of fcc metals, in which the host changes"], "method": "Plane-wave PAW r²SCAN, at a cutoff of 570 eV, with no spin–orbit coupling, zero-point energy or entropy. The periodic cell has 150 sites and one guest for every 0.83 nm² of the boundary, 8.6 Å from its images. Its size is fixed, and its second boundary, whose atoms are held, is 13.3 Å away. The learned potential PET-MAD proposed forms at the boundary from 62 starts. r²SCAN relaxed 6 of those forms, mostly the likeliest to be lowest. The perfect crystal, in a cell of 108 sites, was searched likewise. The starts had the guest both on sites and in holes, and an atom that it replaces goes to the perfect crystal. The boundary has more symmetry than the whole cell, so some of the forms that were relaxed may be near copies. Only the lowest of any that match is listed. A guest beside a vacancy wasn't tried, and a large one may lie lower there. Relaxations ran to 0.015 eV/Å, looser than the program's default, on 5 k-points with a Gaussian smearing of 0.25 eV. Each energy is a single point on 25 k-points, at a smearing of 0.15 eV, with a search for lower electronic states, extrapolated to no smearing. In those the program solves a few k-points and interpolates to the rest, which isn't its default, and the search's trials take a coarser mesh. The other cells' meshes are about as dense. The other methods are such single points on r²SCAN's lowest structures, scaled to their own volume of Ir: PBEsol (330 eV, lengths × 0.9959) and RPBE (330 eV, lengths × 1.011). Neighbours are an element's atoms up to 1.25 times as far as its nearest. A segregation energy is a form's energy less that of the guest's lowest form in the perfect crystal, so a negative one means that the boundary binds it. Whether the guest would dissolve or precipitate isn't tested.", "known_errors": "In our tests on 14 cases in metals, twice the area moved the lowest segregation energy by 0.04 eV on average (6% of the mean size, and at most 0.20 eV), and the change in the work of separation by 0.05 eV on average (5% of the mean size, and at most 0.39 eV). Harder searches on other potentials found a form over 0.05 eV lower, in the bulk or at the boundary, in none of 40 random cases, and on the faces in 1 of 40.", "lab_check": "This sort missed its lab check, of segregation energies in metals. Differences between guests' enthalpies in one metal were off by 0.43 eV, or 139% of their measured size. The median of three of our higher-energy boundaries stood for a polycrystal. Ours is the lowest site's energy at 0 K, while a measurement is made hot, and averages over many sites.", "clean_boundary": {"method": "r²SCAN", "crystal": "fcc", "sigma": 5, "disorientation_deg": 36.87, "energy_J_m2": 1.634, "excess_volume_A": 0.4, "work_of_separation_J_m2": 5.07, "roomiest_hole_radius_A": 2.25, "roomiest_hole_radius_in_the_bulk_A": 1.92, "repeat_in_coincidence_cells": 1, "found_by": "A search of 5,099 trials on interatomic potentials, ranked by the learned PET-MAD, varied the grains' slide, the boundary's number of atoms and its repeat, at the crystal's composition. r²SCAN relaxed the lowest candidates, and this is the lowest of those that ended soundly, or the simplest that ties with it."}, "in_the_perfect_crystal": [{"form": "interstitial", "r²SCAN": {"nearest_site_of_the_clean_cell_A": 1.92, "guest_to_neighbours_A": {"Ir": [2.05, 2.05, 2.05, 2.05, 2.05, 2.05]}, "guest_Voronoi_volume_A3": 8.6, "largest_move_of_the_host_A": 0.13, "guest_Bader_charge_e": 0.39}}, {"form": "in place of Ir", "r²SCAN": {"site_without_the_guest": {"neighbours": "12 Ir at a mean 2.72 Å", "Voronoi_volume_A3": 14.2}, "guest_off_that_site_A": 1.4, "guest_to_neighbours_A": {"Ir": [2.04, 2.04, 2.04, 2.04, 2.45]}, "guest_Voronoi_volume_A3": 12.5, "largest_move_of_the_host_A": 0.07, "guest_Bader_charge_e": 0.48, "above_the_lowest_eV": 0.61}}], "at_the_boundary": [{"form": "interstitial, on the plane", "r²SCAN": {"nearest_site_of_the_clean_cell_A": 1.92, "guest_to_neighbours_A": {"Ir": [2.09, 2.09, 2.11, 2.12, 2.21, 2.22]}, "guest_Voronoi_volume_A3": 10.5, "largest_move_of_the_host_A": 0.17, "guest_Bader_charge_e": 0.35, "segregation_energy_eV": -1.85}}, {"form": "interstitial, on the plane", "r²SCAN": {"nearest_site_of_the_clean_cell_A": 2.21, "guest_to_neighbours_A": {"Ir": [2.15, 2.15, 2.23, 2.37, 2.37, 2.38, 2.38]}, "guest_Voronoi_volume_A3": 10.7, "largest_move_of_the_host_A": 0.1, "guest_Bader_charge_e": 0.3, "segregation_energy_eV": -1.53}}, {"form": "off its site, on the plane, with one Ir site left empty 2.0 Å away", "r²SCAN": {"site_without_the_guest": {"neighbours": "10 Ir at a mean 2.68 Å", "Voronoi_volume_A3": 14.9}, "guest_off_that_site_A": 1.96, "guest_to_neighbours_A": {"Ir": [2.06, 2.06, 2.08, 2.09, 2.19]}, "guest_Voronoi_volume_A3": 12.4, "largest_move_of_the_host_A": 0.2, "guest_Bader_charge_e": 0.42, "segregation_energy_eV": -1.0}}, {"form": "interstitial, 1.8 Å from the plane", "r²SCAN": {"nearest_site_of_the_clean_cell_A": 1.9, "guest_to_neighbours_A": {"Ir": [2.06, 2.07, 2.07, 2.07, 2.08, 2.18]}, "guest_Voronoi_volume_A3": 9.1, "largest_move_of_the_host_A": 0.19, "guest_Bader_charge_e": 0.33, "segregation_energy_eV": -0.89}}, {"form": "in place of Ir, 0.8 Å from the plane", "r²SCAN": {"site_without_the_guest": {"neighbours": "10 Ir at a mean 2.69 Å", "Voronoi_volume_A3": 15.0}, "guest_off_that_site_A": 1.25, "guest_to_neighbours_A": {"Ir": [2.06, 2.07, 2.16, 2.21]}, "guest_Voronoi_volume_A3": 13.4, "largest_move_of_the_host_A": 0.27, "guest_Bader_charge_e": 0.46, "segregation_energy_eV": -0.72}}], "lowest_form": {"segregation_energy_eV": {"r²SCAN": -1.85, "PBEsol": -1.9, "RPBE": -1.69}, "agreement": "The methods agree on the sign. In r²SCAN, PBEsol and RPBE the boundary binds the guest. They span 0.21 eV, or 11% of the largest."}, "cohesion": {"method": "The cell is parted at the weakest cut that was found for the clean boundary (others may be as weak) by 13 Å of vacuum, with a dipole correction, and relaxed. The change in the work of separation is the guest's energy on the faces less that in its lowest form at the boundary (Rice and Wang's measure), so a positive one strengthens it and a negative one embrittles it. This is ideal brittle parting, with no plasticity, and it matters only as far as the guest gathers there. r²SCAN relaxed 3 of the potential's forms on the faces.", "lab_check": "This sort passed its lab check, of the sign of a guest's effect on cohesion in metals. Most of those measurements are loose, and the size of the change is unchecked.", "doubts": ["Some of these results are doubtful; see the notes after them."], "with_the_guest_in_its_lowest_form_on_or_just_under_either_face": {"form": "added, 0.6 Å beyond the outermost plane of a face", "r²SCAN": {"guest_to_neighbours_A": {"Ir": [2.0, 2.0, 2.12, 2.3]}, "largest_move_of_the_host_A": 0.11, "guest_Bader_charge_e": 0.35, "change_in_work_function_eV": 0.14, "segregation_energy_eV": -2.08}, "change_in_work_of_separation_eV_per_guest": {"r²SCAN": -0.23, "PBEsol": -0.15, "RPBE": -0.09}, "at_this_coverage": {"r²SCAN": {"J_m2": -0.04, "percent_of_the_clean_work": -0.9}}, "agreement": "The methods agree on the sign. In r²SCAN, PBEsol and RPBE it lowers the work of separation of the boundary. They span 0.14 eV, or 61% of the largest."}, "with_the_guest_left_where_that_cut_finds_it": "the same form", "notes_on_the_results": {"doubts": ["So its faces are metastable, and the value of a guest that disturbs them is unsure by up to about 0.5 eV."]}}, "structure": {"about": "The lowest form at the boundary, relaxed in r²SCAN, in Å, from the guest outwards. The boundary is normal to z.", "cell": [[9.612, 4.299, 0.0], [0.0, 8.598, 0.0], [0.0, 0.0, 26.601]], "atoms": "B 0.00 0.00 0.00; Ir 2.09 0.03 0.00; Ir -2.09 0.03 0.00; Ir 0.00 -0.80 -1.96; Ir 0.00 -0.81 1.95; Ir 0.00 1.84 1.22; Ir 0.00 1.85 -1.23; Ir 1.94 -2.54 -1.21; Ir -1.94 -2.54 -1.21; Ir -1.94 -2.55 1.20; Ir 1.94 -2.55 1.20; Ir -1.93 0.96 2.83; Ir 1.93 0.96 2.82; Ir 1.93 0.98 -2.83; Ir -1.93 0.97 -2.83; Ir 0.00 -4.28 0.00; Ir 0.00 -3.35 -2.79; Ir 3.85 -0.77 -1.90; Ir 0.00 -3.36 2.78; Ir -3.85 -0.78 1.90; Ir -3.85 -0.77 -1.90; Ir 3.85 -0.78 1.90; Ir -3.85 1.76 1.21; Ir 3.85 1.76 1.21; Ir 3.85 1.78 -1.22; Ir -3.85 1.78 -1.22; Ir 1.93 3.52 1.89; Ir 1.93 3.53 -1.89; Ir 1.92 -1.60 -3.68; Ir -1.92 -1.59 -3.68; Ir -1.92 -1.61 3.68; Ir 1.92 -1.61 3.68; Ir 0.00 0.10 4.52; Ir 0.00 0.11 -4.52; Ir 0.00 2.68 3.71; Ir 0.00 2.70 -3.71; Ir -1.93 -5.07 -1.89; Ir -1.93 -5.08 1.89; Ir -3.85 -4.29 0.00; Ir 3.85 4.31 0.00; Ir -3.85 -3.34 -2.80; Ir -3.85 -3.36 2.80; Ir 0.00 -2.47 -5.37; Ir 0.00 -2.49 5.37; Ir -3.85 0.09 4.50; Ir 3.85 0.09 4.50; Ir 3.84 0.10 -4.51; Ir -3.85 0.10 -4.51; Ir 3.84 2.69 3.69; Ir 3.84 2.70 -3.69; Ir -1.92 1.82 5.38; Ir 1.92 1.82 5.38; Ir -1.92 1.83 -5.38; Ir 1.92 1.83 -5.38; Ir -1.92 -4.19 -4.50; Ir -1.92 -4.21 4.50; Ir 1.92 4.39 4.50; Ir 1.92 4.40 -4.50; Ir 1.92 -0.77 6.27; Ir 1.92 -0.75 -6.27; Ir -1.92 -0.75 -6.27; Ir -1.92 -0.77 6.27; Ir 3.84 -2.47 -5.37; Ir -3.84 -2.47 -5.37; Ir -3.84 -2.49 5.37; Ir 3.84 -2.49 5.37; Ir 3.85 5.24 2.80; Ir 3.85 5.25 -2.80; Ir 0.00 0.94 7.07; Ir 0.00 0.96 -7.07; Ir 0.00 3.53 6.28; Ir 0.00 3.55 -6.28; Ir -3.84 -5.90 -3.69; Ir -3.84 -5.91 3.69; Ir 1.92 -3.34 -7.05; Ir -1.92 -3.34 -7.05; Ir -1.92 -3.36 7.05; Ir 1.92 -3.36 7.05; Ir -3.84 0.94 7.05; Ir 3.84 0.94 7.05; Ir 3.84 0.96 -7.06; Ir -3.84 0.96 -7.06; Ir 0.00 -1.63 -7.95; Ir 0.00 -1.65 7.95; Ir 3.85 3.53 6.27; Ir 3.85 3.55 -6.27; Ir 1.92 2.65 7.96; Ir -1.92 2.65 7.96; Ir 1.92 2.67 -7.96; Ir -1.93 2.67 -7.96; Ir -3.85 -5.05 -6.27; Ir -3.85 -5.07 6.27; Ir 3.84 -1.63 -7.95; Ir -3.85 -1.63 -7.95; Ir 3.85 -1.65 7.95; Ir -3.85 -1.65 7.95; Ir 1.92 0.08 8.83; Ir -1.92 0.08 8.83; Ir 1.92 0.10 -8.83; Ir -1.92 0.10 -8.83; Ir 0.00 -4.20 -8.83; Ir 0.00 -4.22 8.83; Ir 0.00 1.78 9.63; Ir 0.00 1.80 -9.64; Ir 1.92 -2.50 -9.63; Ir -1.92 -2.50 -9.63; Ir -1.92 -2.52 9.63; Ir 1.92 -2.52 9.63; Ir -3.85 -4.20 -8.83; Ir -3.84 -4.22 8.83; Ir 3.84 1.78 9.63; Ir -3.84 1.78 9.63; Ir 3.84 1.80 -9.63; Ir -3.85 1.80 -9.63; Ir 0.00 -0.76 -10.53; Ir 0.00 -0.78 10.53; Ir 3.84 4.38 8.83; Ir 3.84 4.40 -8.83; Ir 3.84 -0.78 10.53; Ir 3.84 -0.76 -10.53; Ir -3.85 -0.78 10.53; Ir -3.85 -0.76 -10.53; Ir 1.92 3.52 10.53; Ir 1.92 3.54 -10.53; Ir 1.92 0.94 11.43; Ir -1.92 0.94 11.43; Ir 1.92 0.96 -11.43; Ir -1.92 0.96 -11.43; Ir -1.92 -5.05 -10.53; Ir -1.92 -5.08 10.53; Ir 0.00 -3.34 -11.43; Ir 0.00 -3.36 11.43; Ir 1.92 -1.58 -12.10; Ir -1.92 -1.58 -12.10; Ir 1.92 -1.61 12.10; Ir -1.92 -1.61 12.10; Ir 0.00 2.69 12.10; Ir 0.00 2.72 -12.10; Ir -3.85 -3.34 -11.43; Ir -3.85 -3.36 11.43; Ir 3.84 2.69 12.10; Ir 3.84 2.72 -12.10; Ir 3.84 5.24 11.43; Ir 3.84 5.26 -11.43; Ir 0.00 0.15 -13.29; Ir 3.84 0.15 -13.29; Ir -3.85 0.15 -13.29; Ir -3.85 -5.88 -12.10; Ir -3.85 -5.90 12.10; Ir -1.92 -4.15 -13.29; Ir 1.92 4.45 -13.29"}, "run_times": ["relaxations with the learned potential PET-MAD, which propose the guest's sites, 3 runs (108 to 150 atoms): 107 to 346 s each on 16 vCPUs (AMD EPYC).", "r²SCAN relaxation, 3 runs (108 to 109 atoms): 135 to 345 s each on 8 vCPUs (AMD EPYC).", "r²SCAN single point, with a search for lower electronic states, in the DFT code, 10 runs (108 to 151 atoms): 302 to 1,762 s each on 16 vCPUs (AMD EPYC).", "PBEsol stresses of the perfect crystal, for its lattice, in the DFT code (1 atoms): 5 s on 16 vCPUs (AMD EPYC).", "PBEsol single point, with a search for lower electronic states, in the DFT code, 2 runs (108 to 109 atoms): 139 to 196 s each on 8 vCPUs (AMD EPYC).", "RPBE stresses of the perfect crystal, for its lattice, in the DFT code (1 atoms): 5 s on 16 vCPUs (AMD EPYC).", "RPBE single point, with a search for lower electronic states, in the DFT code, 2 runs (108 to 109 atoms): 145 to 190 s each on 8 vCPUs (AMD EPYC).", "r²SCAN relaxation, 7 runs (150 to 151 atoms): 17 to 26 s each on one H200.", "r²SCAN relaxation, 4 runs (150 to 151 atoms): 16 to 23 s each on one H100.", "r²SCAN relaxation, 2 runs (150 atoms): 293 to 446 s each on 16 vCPUs (AMD EPYC, Intel Xeon).", "PBEsol single point, with a search for lower electronic states, in the DFT code, 2 runs (151 atoms): 29 to 34 s each on one H200.", "PBEsol single point, with a search for lower electronic states, in the DFT code, 2 runs (150 atoms): 548 to 561 s each on 16 vCPUs (AMD EPYC).", "RPBE single point, with a search for lower electronic states, in the DFT code, 2 runs (151 atoms): 28 to 34 s each on one H200.", "RPBE single point, with a search for lower electronic states, in the DFT code, 2 runs (150 atoms): 440 to 690 s each on 16 vCPUs (AMD EPYC).", "r²SCAN single point, with a search for lower electronic states, in the DFT code (150 atoms): 130 s on one H100.", "r²SCAN single point, with a search for lower electronic states, in the DFT code, 2 runs (150 to 151 atoms): 113 to 115 s each on one H200."]}